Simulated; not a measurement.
{"formula": "NaRaSc(BO3)2", "space_group": "R-3", "property": "orbital make-up of the electronic states", "method": {"name": "r²SCAN, with Löwdin's projections of the states", "program": "our DFT code", "known_error": "In our tests on 61 crystals, our DFT code and VASP agreed within 0.05 eV on a centre and 1 point on a share nine times in ten, but another choice of orbitals often changes a share by 10 to 60% of itself, and typically moves a centre by 0.1 eV, or by 0.3 for an early metal's d and 0.7 for a metal's p."}, "notes": ["Our DFT code projects the states on free atoms' orbitals, made orthogonal by Löwdin's method, and our own script averages over energy, so counts and shares are approximate.", "A shell's centre is the mean energy of the middle 80% of its filled states, over all its element's atoms, and its marks are the means around their 10% and 90% points. Its count includes its share of the bonds, so a formally empty shell has one too.", "What a shell has below the lowest energy that is counted, as in the 2s bands of N, O and F, is left out, so its count can be short.", "Energies are from the valence-band top, and states are counted down to −12 eV. A shell may have gaps between its marks, so its centre is a mean and needn't be a level. Weight in a distant band can pull a mark far out, and the centre too.", "The shares of the highest filled and the lowest empty state are means over any states that are degenerate with them. Those within 0.3 eV can differ, since a flatter band nearby can outweigh that state.", "The rest of the states lies in shells that aren't named, such as most elements' outer s, or in no orbital, as between the atoms. At the lowest empty state it is so large that the named shells are a poor description. Most metals' empty p shells aren't projected on, so their neighbours' counts and shares take in part of that weight.", "The empty d shell of Ra is projected on for the shares, and not for the counts.", "The d shells of Ra and Sc are wide enough to take in part of the neighbours' states, so their weight in the filled states can be too high.", "The values leave out spin–orbit coupling.", "The remaining notes are on the crystal's structure and ground state.", "Nearly all the compounds of Ra from which the hull is built are copies of like elements' compounds, so a missing competing phase is likelier than usual.", "The gap in r²SCAN is typically 20 to 30% too narrow, by our tests."], "values": {"filled_shells": {"Sc 3d": {"electrons_per_atom": 1.2, "centre_eV": -3.38, "lower_mark_eV": -6.0, "upper_mark_eV": -1.3}, "B 2p": {"electrons_per_atom": 1.1, "centre_eV": -4.37, "lower_mark_eV": -5.4, "upper_mark_eV": -3.4}, "O 2p": {"electrons_per_atom": 5.1, "centre_eV": -2.72, "lower_mark_eV": -5.6, "upper_mark_eV": -0.8}}, "shares_within_0.3_eV_of_the_valence_band_top_percent": {"O 2p": 97, "Ra 6d": 1, "the rest": 2}, "shares_within_0.3_eV_of_the_conduction_band_bottom_percent": {"Sc 3d": 52, "B 2p": 6, "Ra 6d": 6, "O 2p": 4, "the rest": 33}, "shares_of_the_highest_filled_state_percent": {"O 2p": 99, "the rest": 1}, "shares_of_the_lowest_empty_state_percent": {"Sc 3d": 29, "B 2p": 3, "Ra 6d": 2, "O 2p": 2, "the rest": 64}}, "structure": {"cell": {"a": 5.265, "c": 36.039}, "sites": [["Na", "6c", 0, 0, 0.1282], ["Ra", "6c", 0, 0, 0.3976], ["Sc", "3a", 0, 0, 0], ["Sc", "3b", 0, 0, 0.5], ["B", "6c", 0, 0, 0.2024], ["B", "6c", 0, 0, 0.2991], ["O", "18f", 0.0322, 0.5164, 0.3684], ["O", "18f", 0.0353, 0.4692, 0.8684]], "relaxed_in": "r²SCAN", "starting_structure": "a guess, made by putting other elements into another crystal's structure, with its cell estimated from like compounds, by learned potentials and a fit to DFT's volumes"}, "ground_state": {"method": "r²SCAN", "program": "our DFT code", "energy_above_hull_meV_per_atom": 0, "magnetic_order": "none"}, "run_times": {"this_property": ["Our DFT code, r²SCAN single point with density of states, 2 runs (22 atoms, 6×6×6 k-mesh, 12×12×12 k-mesh for the density of states): 74 s to 1.9 min each on 16 vCPUs (Intel Xeon).", "Of these, the runs added for the analysis of the shells (methods run: r²SCAN) used 20 vCPU-minutes.", "Of these, the runs added for the analysis of the band edges (methods run: r²SCAN) used 30 vCPU-minutes.", "A calculation may also rest on runs that weren't added for it."]}}